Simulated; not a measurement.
{"formula": "La2CoCuGe4", "space_group": "Amm2", "property": "Bader charges", "method": {"name": "r²SCAN, with Bader's analysis of the density", "program": "our DFT code", "known_error": "In our tests on over 100 crystals, our DFT code's and VASP's mean charges of an element differed by 0.01 e in the median, and by about 0.3 e at most, in perchlorates, where our DFT code's match a calculation with all the electrons."}, "notes": ["Sites are numbered by element in the order of the structure's list, and are given only where an element's atoms differ by 0.05 e or more.", "A Bader charge is not an oxidation state: in a salt it's usually smaller, and in an alloy it also counts how the atoms share the space.", "Our own script averages the atoms' charges, and gives any maximum of the density on a bond between two like atoms of a non-metal or metalloid to those atoms.", "Electrons between the atoms, as in an electride, count as an atom's unless the density has a maximum there."], "caution": "The crystal's structure or ground state is in some doubt; see the notes after the results.", "values": {"mean_charges_e": {"La": 1.51, "Co": -0.34, "Cu": -0.31, "Ge": -0.59}, "charges_of_unlike_sites_e": {"Ge1": -0.41, "Ge2": -0.74, "Ge3": -0.82, "Ge4": -0.39}, "mean_basin_volumes_Å3": {"La": 21.9, "Co": 14.4, "Cu": 14.8, "Ge": 21.2}}, "structure": {"cell": {"a": 4.254, "b": 4.356, "c": 17.011}, "sites": [["La", "2a", 0, 0, 0], ["La", "2b", 0.5, 0, 0.217], ["Co", "2a", 0, 0, 0.7941], ["Cu", "2b", 0.5, 0, 0.433], ["Ge", "2a", 0, 0, 0.3576], ["Ge", "2a", 0, 0, 0.6564], ["Ge", "2b", 0.5, 0, 0.5725], ["Ge", "2b", 0.5, 0, 0.8582]], "relaxed_in": "r²SCAN", "starting_structure": "a guess, made by putting other elements into another crystal's structure, and relaxing or resizing it with learned potentials"}, "ground_state": {"method": "r²SCAN", "program": "our DFT code", "energy_above_hull_meV_per_atom": 0, "magnetic_order": "antiferromagnetic"}, "notes_on_the_results": {"notes": ["The remaining notes are on the crystal's structure and ground state.", "Only some starts reach its moments, and DFT often gives such a metal moments that the real one lacks, so this one's may not be real."]}, "run_times": {"this_property": ["Our DFT code, r²SCAN single point with Bader charges (16 atoms, 288 k-points, spin-polarised): 3.4 min on 16 vCPUs (AMD EPYC)."]}}